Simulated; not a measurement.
{"step": "SiBrI2* → SiBrI* + I*", "face": "HfSi(210)", "method": "r²SCAN+rVV10 single points in two plane-wave PAW programs, our DFT code and VASP 6.6.1 (at 600 eV, mostly on its GW or hard potentials, with real-space projectors and from a rough start in RPBE), on a saddle and the minima on its two sides, as rev-vdW-DF2 made them from a learned potential's path. They share the slab of 48 atoms, the k-mesh and the smearing. Both values are without spin, so that they can be compared. rev-vdW-DF2 found no moment at the saddle, though r²SCAN may have a lower, magnetic state. The minima needn't be the lowest states of the reactants and products, and a star marks what is adsorbed. This tests the programs, and says nothing of the functional's own error.", "bonded": {"before": "Si to 1 Hf; I to 1 Hf (×2)", "top": "Si to 1 Hf; I to 1 Hf (×2)", "after": "Si to 2 Hf and 1 Si; I to 1 Hf (×2)"}, "top_above_the_minimum_before_it_eV": {"our DFT code": 0.07, "VASP": 0.066, "difference": "0.004 eV, of values near zero"}, "top_above_the_minimum_after_it_eV": {"our DFT code": 0.208, "VASP": 0.213, "difference": "0.005 eV, 2.4% of their mean size"}, "run_times": ["r²SCAN+rVV10 single point on a slab in our DFT code, with a search for lower electronic states, 3 runs (52 atoms): 78 to 372 s each on 16 vCPUs (AMD EPYC, Intel Xeon)."]}